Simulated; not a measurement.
{"series": "Single impacts of Ar at 50 eV on Si(100)-(2×1), with one F on each dimer atom, aimed at point 1 of an evenly scattered sequence", "what_changes": "the angle from the normal", "about": "These values are gathered from the members' own records, and the series may have further members that aren't given here. A pair of members is compared in the methods that have both. The methods disagree on it if two put it in opposite orders, each by more than any stated margin, and it's otherwise too close to tell if one is within that margin. Signs are counted likewise. A percentage is null where the mean size is within the margin. Agreement between methods doesn't show that they're right.", "quantities": [{"quantity": "the share of its energy that the projectile takes away, in %", "methods_and_checks": ["Each value is from one trajectory of a neutral atom into a slab at rest, by Born–Oppenheimer dynamics in VASP in the functional that is named. It hasn't been checked against measurements. The periodic cells are small, which can change what leaves and the damage. Such cells were tested against much larger ones with Ar, on a learned potential. Where either cell lost an atom off its top, both lost as many in about 70%. The counts of broken bonds differed by 28% of their mean. Bonds are judged by distance."], "members": [{"member": "0°", "note": "In r²SCAN: The Ar is still trapped at the end, and once relaxed lies 2.5 Å beneath the host's top, 2.58 Å from the nearest Si. Nothing leaves within 560 fs. Once relaxed, atoms of the slab that have moved by over 1 Å: 3 Si (the deepest began 3.8 Å beneath the host's top). The furthest move is 1.35 Å. Bonds between its remaining atoms that are broken: 3 Si–Si. New ones: 2 Si–Si (2.34 to 2.47 Å).", "r²SCAN": 0.0}, {"member": "30°", "note": "In r²SCAN: The Ar is reflected, and keeps 1.25 eV (2.5% of its energy). Nothing else leaves within 632 fs. Once relaxed, atoms of the slab that have moved by over 1 Å: 5 Si and 1 F (the deepest began 5.3 Å beneath the host's top), of which 3 took a like atom's place. The furthest move is 3.93 Å. Bonds between its remaining atoms that are broken: 12 Si–Si. New ones: 10 Si–Si (2.23 to 2.49 Å). Its own record lists a doubt.", "r²SCAN": 2.5}, {"member": "55°", "note": "In r²SCAN: The Ar is reflected, and keeps 0.74 eV (1.5% of its energy). Knocked off the top: F. Once relaxed, atoms of the slab that have moved by over 1 Å: 4 Si and 1 F (the deepest began 2.7 Å beneath the host's top), of which 1 took a like atom's place. The furthest move is 2.44 Å. Bonds between its remaining atoms that are broken: 5 Si–Si. New ones: 5 Si–Si (2.31 to 2.47 Å).", "r²SCAN": 1.5}, {"member": "75°", "note": "In r²SCAN: The Ar is reflected, and keeps 22.31 eV (44.6% of its energy). Knocked clear, but skimming along the surface, with its fate open: SiF. Once relaxed, atoms of the slab that have moved by over 1 Å: 2 F (the deepest began 1.5 Å above the host's top). The furthest move is 10.63 Å. Bonds between its remaining atoms that are broken: 1 Si–F and 1 Si–Si. New ones: 2 Si–F (1.77 Å). Its own record lists a doubt.", "r²SCAN": 44.6}]}, {"quantity": "the projectile's greatest depth beneath the host's highest atom, in Å", "methods_and_checks": ["Each value is from one trajectory of a neutral atom into a slab at rest, by Born–Oppenheimer dynamics in VASP in the functional that is named. It hasn't been checked against measurements."], "members": [{"member": "0°", "r²SCAN": 4.61}, {"member": "30°", "note": "Its own record lists a doubt.", "r²SCAN": 1.94}, {"member": "55°", "r²SCAN": 0.97}, {"member": "75°", "note": "Its own record lists a doubt.", "r²SCAN": -2.5}]}, {"quantity": "the greatest kinetic energy of any of the slab's atoms, in eV", "methods_and_checks": ["Each value is from one trajectory of a neutral atom into a slab at rest, by Born–Oppenheimer dynamics in VASP in the functional that is named. It hasn't been checked against measurements."], "members": [{"member": "0°", "r²SCAN": 26.3}, {"member": "30°", "note": "Its own record lists a doubt.", "r²SCAN": 15.88}, {"member": "55°", "r²SCAN": 11.97}, {"member": "75°", "note": "Its own record lists a doubt.", "r²SCAN": 20.49}]}, {"quantity": "the potential energy at the step with the greatest force on the projectile, in eV", "methods_and_checks": ["Single points in VASP on structures from one r²SCAN trajectory for each member, counted from the slab at rest and the projectile far away. All the methods share those structures, and what an impact leaves is partly chance, so their agreement doesn't make a jump between members a trend. No such energy has been checked against a measurement."], "members": [{"member": "0°", "r²SCAN": 23.48, "r²SCAN+rVV10": 23.28, "PBEsol": 22.31, "RPBE": 24.09}, {"member": "30°", "note": "Its own record lists a doubt.", "r²SCAN": 19.38, "r²SCAN+rVV10": 19.18, "PBEsol": 18.17, "RPBE": 19.81}, {"member": "55°", "r²SCAN": 12.17, "r²SCAN+rVV10": 12.01, "PBEsol": 11.42, "RPBE": 12.53, "HSE06": 12.27}, {"member": "75°", "note": "Its own record lists a doubt.", "r²SCAN": 13.64, "r²SCAN+rVV10": 13.52, "PBEsol": 12.91, "RPBE": 13.84, "HSE06": 13.71}], "agreement": {"margin": 0.2, "all methods": {"on_each_member's_sign": {"agree": 4, "disagree": 0}, "on_each_pair's_order": {"agree": 6, "disagree": 0}}, "r²SCAN+rVV10 against r²SCAN": {"on_each_member's_sign": {"agree": 4, "disagree": 0}, "on_each_pair's_order": {"agree": 6, "disagree": 0}, "mean_difference": -0.17, "mean_absolute_difference_as_percent_of_the_mean_size": 1.0, "mean_absolute_difference_in_changes_between_members_as_percent_of_their_mean_size": 0.7}, "PBEsol against r²SCAN": {"on_each_member's_sign": {"agree": 4, "disagree": 0}, "on_each_pair's_order": {"agree": 6, "disagree": 0}, "mean_difference": -0.965, "mean_absolute_difference_as_percent_of_the_mean_size": 5.6, "mean_absolute_difference_in_changes_between_members_as_percent_of_their_mean_size": 4.7}, "RPBE against r²SCAN": {"on_each_member's_sign": {"agree": 4, "disagree": 0}, "on_each_pair's_order": {"agree": 6, "disagree": 0}, "mean_difference": 0.4, "mean_absolute_difference_as_percent_of_the_mean_size": 2.3, "mean_absolute_difference_in_changes_between_members_as_percent_of_their_mean_size": 3.3}, "HSE06 against r²SCAN": {"on_each_member's_sign": {"agree": 2, "disagree": 0}, "on_each_pair's_order": {"agree": 1, "disagree": 0}, "mean_difference": 0.085, "mean_absolute_difference_as_percent_of_the_mean_size": 0.7, "mean_absolute_difference_in_changes_between_members_as_percent_of_their_mean_size": 2.0}}}, {"quantity": "the lasting energy of the relaxed slab and of all that left it, in eV", "methods_and_checks": ["Single points in VASP on structures from one r²SCAN trajectory for each member, counted from the slab at rest and the projectile far away. All the methods share those structures, and what an impact leaves is partly chance, so their agreement doesn't make a jump between members a trend. No such energy has been checked against a measurement. The periodic cells are small, which can change what leaves and the damage. Such cells were tested against much larger ones with Ar, on a learned potential. Where either cell lost an atom off its top, both lost as many in about 70%. The counts of broken bonds differed by 28% of their mean. Bonds are judged by distance."], "members": [{"member": "0°", "note": "One k-point couples the damage to its periodic images, so each method's value includes +0.32 eV, by which a shifted 2×2 mesh changes r²SCAN's on the same structures.", "r²SCAN": 6.28, "r²SCAN+rVV10": 6.12, "PBEsol": 5.37, "RPBE": 6.07}, {"member": "30°", "note": "One k-point couples the damage to its periodic images, so each method's value includes +0.44 eV, by which a shifted 2×2 mesh changes r²SCAN's on the same structures. Its own record lists a doubt.", "r²SCAN": 6.04, "r²SCAN+rVV10": 6.02, "PBEsol": 5.6, "RPBE": 5.46}, {"member": "55°", "note": "One k-point couples the damage to its periodic images, so each method's value includes +0.45 eV, by which a shifted 2×2 mesh changes r²SCAN's on the same structures.", "r²SCAN": 9.38, "r²SCAN+rVV10": 9.41, "PBEsol": 9.24, "RPBE": 8.87}, {"member": "75°", "note": "It's left out, since something that couldn't get away along the normal was taken out. Its own record lists a doubt."}], "agreement": {"margin": 0.3, "all methods": {"on_each_member's_sign": {"agree": 3, "disagree": 0}, "on_each_pair's_order": {"agree": 2, "disagree": 0, "too_close_to_tell": 1}}, "r²SCAN+rVV10 against r²SCAN": {"on_each_member's_sign": {"agree": 3, "disagree": 0}, "on_each_pair's_order": {"agree": 2, "disagree": 0, "too_close_to_tell": 1}, "mean_difference": -0.05, "mean_absolute_difference_as_percent_of_the_mean_size": 1.0, "mean_absolute_difference_in_changes_between_members_as_percent_of_their_mean_size": 5.7}, "PBEsol against r²SCAN": {"on_each_member's_sign": {"agree": 3, "disagree": 0}, "on_each_pair's_order": {"agree": 2, "disagree": 0, "too_close_to_tell": 1}, "mean_difference": -0.497, "mean_absolute_difference_as_percent_of_the_mean_size": 6.9, "mean_absolute_difference_in_changes_between_members_as_percent_of_their_mean_size": 23.1}, "RPBE against r²SCAN": {"on_each_member's_sign": {"agree": 3, "disagree": 0}, "on_each_pair's_order": {"agree": 2, "disagree": 0, "too_close_to_tell": 1}, "mean_difference": -0.433, "mean_absolute_difference_as_percent_of_the_mean_size": 6.0, "mean_absolute_difference_in_changes_between_members_as_percent_of_their_mean_size": 11.1}}}]}